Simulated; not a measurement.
{"formula": "BaSnCl6", "space_group": "Cc", "property": "Bader charges", "method": {"name": "r²SCAN+rVV10, with Bader's analysis of the density", "program": "our DFT code", "known_error": "In our tests on over 100 crystals, our DFT code's and VASP's mean charges of an element differed by 0.01 e in the median, and by about 0.3 e at most, in perchlorates, where our DFT code's match a calculation with all the electrons."}, "notes": ["A Bader charge is not an oxidation state: in a salt it's usually smaller, and in an alloy it also counts how the atoms share the space.", "Our own script averages the atoms' charges, and gives any maximum of the density on a bond between two like atoms of a non-metal or metalloid to those atoms.", "The values leave out spin–orbit coupling.", "The remaining notes are on the crystal's structure and ground state.", "The gap of a halide in r²SCAN+rVV10 is typically 25 to 35% too narrow, by our tests."], "caution": "The crystal's structure or ground state is in some doubt; see the notes after the results.", "values": {"mean_charges_e": {"Ba": 1.66, "Sn": 2.13, "Cl": -0.63}, "mean_basin_volumes_Å3": {"Ba": 27.8, "Sn": 12.3, "Cl": 30.7}}, "structure": {"cell": {"a": 6.981, "b": 11.89, "c": 11.936, "beta": 106.58}, "sites": [["Ba", "4a", 0, 0.1018, 0], ["Sn", "4a", 0.0462, 0.4364, 0.1026], ["Cl", "4a", 0.046, 0.2688, 0.2169], ["Cl", "4a", 0.0482, 0.3962, 0.4836], ["Cl", "4a", 0.2188, 0.3333, 0.9803], ["Cl", "4a", 0.2255, 0.1213, 0.4688], ["Cl", "4a", 0.3803, 0.4887, 0.2303], ["Cl", "4a", 0.3745, 0.0472, 0.2132]], "relaxed_in": "r²SCAN+rVV10", "starting_structure": "a guess, made by putting other elements into another crystal's structure, and relaxing or resizing it with learned potentials"}, "ground_state": {"method": "r²SCAN+rVV10", "program": "our DFT code", "energy_above_hull_meV_per_atom": 36, "magnetic_order": "none"}, "notes_on_the_results": {"notes": ["The basins leave out 6% of the cell, where the density is under 0.001 electrons per bohr³.", "The remaining notes are on the crystal's structure and ground state.", "The crystal lies 36 meV per atom above another structure of this formula, one from our own calculations in space group C2/c."]}, "run_times": {"this_property": ["Our DFT code, r²SCAN+rVV10 single point with Bader charges (16 atoms, 96 k-points): 35 s on 16 vCPUs (Intel Xeon)."]}}